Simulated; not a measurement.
{"formula": "Ba2CmReO6", "space_group": "Fm-3m", "property": "magnetic ground state among collinear orders", "method": {"name": "r²SCAN", "program": "dft", "known_error": "On compounds of Ce, Yb and the actinides in our tests, it told rightly whether a magnet has a net moment or is an antiferromagnet in 29 of 41, and gave moments to 30 of 43 that have no magnetic order."}, "notes": ["The moments are spins alone, and a site's is that within a sphere whose radius is about 0.4 of its atom's shortest bond. That holds only a third to three quarters of a 4d or 5d ion's spin.", "The values with spin–orbit coupling rest on a further run, with no atom moved and the spins started along c. All the others leave it out.", "Nearly all the compounds of Cm from which the hull is built are copies of like elements' compounds, so a missing competing phase is likelier than usual.", "Without a U, r²SCAN can turn an insulating oxide or halide with moments into a metal.", "The magnetic orders were compared without spin–orbit coupling, which is strong on Re, and can change which is lowest.", "r²SCAN can give a metal moments that are too large, or that the real one lacks, and can choose the wrong order."], "caution": "Some of these results are doubtful; see the notes after them.", "values": {"magnetic_order": "ferrimagnetic", "kind_of_order_is_decided_in_this_method": true, "net_moment_μB_per_formula_unit": 5.0, "magnetisation_T": 0.38, "site_moments_μB": {"Cm": 6.23, "Re": -0.87}, "spin_polarisation_at_fermi_level_percent": -100, "whole_band_gap_of_the_insulating_spin_eV": 1.65, "with_spin_orbit": {"sizes_of_spin_moments_μB": {"Cm": 6.04, "Re": 0.83}, "net_spin_moment_μB_per_formula_unit": 4.89}, "without_it_on_the_same_k_points": {"sizes_of_spin_moments_μB": {"Cm": 6.23, "Re": 0.87}, "net_spin_moment_μB_per_formula_unit": 5.0}, "list_of_orders": [{"order": "the ground state's order (spins opposed in all of the Cm–Re pairs at 4.25 Å and none of the Cm–Cm pairs at 6.01 Å)", "energy_meV_per_magnetic_atom": 0}, {"order": "spins opposed in half of the Cm–Re pairs at 4.25 Å and half of the Cm–Cm pairs at 6.01 Å", "energy_meV_per_magnetic_atom": 19.0}, {"order": "spins opposed in half of the Cm–Re pairs at 4.25 Å and 2/3 of the Cm–Cm pairs at 6.01 Å", "energy_meV_per_magnetic_atom": 22}]}, "structure": {"cell": {"a": 8.503}, "sites": [["Ba", "8c", 0.25, 0.25, 0.25], ["Cm", "4a", 0, 0, 0], ["Re", "4b", 0.5, 0.5, 0.5], ["O", "24e", 0.2692, 0, 0]], "relaxed_in": "r²SCAN", "starting_structure": "a guess, made by putting other elements into another crystal's structure, with its cell estimated from like compounds, by learned potentials and a fit to DFT's volumes"}, "ground_state": {"method": "r²SCAN", "program": "dft", "energy_above_hull_meV_per_atom": 5}, "notes_on_the_results": {"notes": ["By their coarse meshes of k-points, the list's energies can be several meV off.", "The polarisation is averaged over about 0.1 eV, and is negative since it favours the minority spin.", "Spins are opposed in all of the Cm–Re pairs at 4.25 Å and in none of the Cm–Cm pairs at 6.01 Å. The pairs that O bridges at over 140° are Cm–O–Re at 4.25 Å (180°), all opposed.", "This is the lowest state found from 14 collinear starts. The list's distances and energies, per Cm or Re atom, are from rougher runs with fewer k-points, on the structure relaxed from parallel spins. Some spins of a parallel start turned over by themselves, so there is no relaxed parallel state to compare with. The list leaves out further states, from +26 up.", "It is a half-metal, with its gap in the majority spin."]}}